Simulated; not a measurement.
{"series": "The slip by 1/6[1 1 -2] on (1 1 1), in the glide set in zinc-blende CdTe, by normal strain", "what_changes": "the normal strain", "about": "These values are gathered from the members' own records, and the series may have further members that aren't given here. A pair of members is compared in the methods that have both. The methods disagree on it if two put it in opposite orders, each by more than any stated margin, and it's otherwise too close to tell if one is within that margin. Signs are counted likewise. A percentage is null where the mean size is within the margin. Agreement between methods doesn't show that they're right.", "quantities": [{"quantity": "the highest energy on the straight path, in mJ/m²", "methods_and_checks": [{"for": ["−3% of normal strain", "+3% of normal strain"], "about": "r²SCAN relaxed a member in the DFT code, with plane waves and PAW, and any other functional is a single point on that structure, scaled to its own volume but for HSE06 and TASK. The strain lies along the normal, with the plane's lattice held. Every functional's energy is at r²SCAN's constant normal stress, and counts the work done against that, which is most of the strain's effect, so their agreement on it says little. The energy of slip hasn't been checked against measurements. The effect of strain or of carriers hasn't been checked against measurements."}, {"for": ["none"], "about": "r²SCAN relaxed a member in the DFT code, with plane waves and PAW, and any other functional is a single point on that structure, scaled to its own volume but for HSE06 and TASK. The energy of slip hasn't been checked against measurements."}], "members": [{"member": "−3% of normal strain", "r2SCAN": 582.0, "HSE06": 571.0, "PBEsol": 623.0, "LDA": 684.0}, {"member": "none", "r2SCAN": 503.0, "HSE06": 492.0, "PBEsol": 541.0, "LDA": 600.0}, {"member": "+3% of normal strain", "r2SCAN": 436.0, "HSE06": 426.0, "PBEsol": 471.0, "LDA": 529.0}], "agreement": {"margin": 5.0, "all methods": {"on_each_member's_sign": {"agree": 3, "disagree": 0}, "on_each_pair's_order": {"agree": 3, "disagree": 0}}, "HSE06 against r2SCAN": {"on_each_member's_sign": {"agree": 3, "disagree": 0}, "on_each_pair's_order": {"agree": 3, "disagree": 0}, "mean_difference": -10.7, "mean_absolute_difference_as_percent_of_the_mean_size": 2.1, "mean_absolute_difference_in_changes_between_members_as_percent_of_their_mean_size": 0.7}, "PBEsol against r2SCAN": {"on_each_member's_sign": {"agree": 3, "disagree": 0}, "on_each_pair's_order": {"agree": 3, "disagree": 0}, "mean_difference": 38.0, "mean_absolute_difference_as_percent_of_the_mean_size": 7.5, "mean_absolute_difference_in_changes_between_members_as_percent_of_their_mean_size": 4.1}, "LDA against r2SCAN": {"on_each_member's_sign": {"agree": 3, "disagree": 0}, "on_each_pair's_order": {"agree": 3, "disagree": 0}, "mean_difference": 97.3, "mean_absolute_difference_as_percent_of_the_mean_size": 19.2, "mean_absolute_difference_in_changes_between_members_as_percent_of_their_mean_size": 6.2}}}]}